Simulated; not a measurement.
{"formula": "NaGd2TaO6", "space_group": "P2_1/c", "property": "magnetic ground state among collinear orders", "method": {"name": "r²SCAN", "program": "dft", "known_error": "On compounds whose moments are Gd's in our tests, it told rightly whether a magnet has a net moment or is an antiferromagnet in 74 of 88, and gave a net moment to 14 of the 68 antiferromagnets. Its competing phases and elements may have used any of our builds. Put on one zero, their energies agreed within 0.13 meV per atom in nine of ten, but about one magnetic run in fifty ended in another state."}, "notes": ["The moments are spins alone, and a site's is that within a sphere whose radius is about 0.4 of its atom's shortest bond.", "The values with spin–orbit coupling rest on a further run, with no atom moved and the spins started along c. All the others leave it out.", "In a wide-gap oxide of Ti, V, Nb, Ta, Mo or W, the gap in r²SCAN is typically 0 to 15% below the measured edge of absorption, by our tests."], "caution": "Some of these results are doubtful; see the notes after them.", "structure": {"cell": {"a": 5.495, "b": 5.832, "c": 9.63, "beta": 122.87}, "sites": [["Na", "2a", 0, 0, 0], ["Gd", "4e", 0.2148, 0.0642, 0.74], ["Ta", "2d", 0.5, 0, 0.5], ["O", "4e", 0.1522, 0.1758, 0.4451], ["O", "4e", 0.2463, 0.7214, 0.4117], ["O", "4e", 0.4169, 0.0729, 0.276]], "relaxed_in": "r²SCAN", "starting_structure": "a guess, made by putting other elements into another crystal's structure, and relaxing or resizing it with learned potentials"}, "values": {"magnetic_order": "antiferromagnetic", "kind_of_order_is_decided_in_this_method": true, "net_moment_μB_per_formula_unit": 0.0, "site_moments_μB": {"Gd": [6.85, -6.85]}, "with_spin_orbit": {"sizes_of_spin_moments_μB": {"Gd": 6.82}}, "without_it_on_the_same_k_points": {"sizes_of_spin_moments_μB": {"Gd": 6.85}}, "list_of_orders": [{"order": "the ground state's order (spins opposed in all of the Gd–Gd pairs at 3.82 Å, all at 3.96 Å, all at 4.21 Å, all at 4.29 Å and none at 5.28 Å)", "energy_meV_per_magnetic_atom": -1.2}, {"order": "spins opposed in all of the Gd–Gd pairs at 3.82 Å, all at 3.96 Å, none at 4.21 Å, none at 4.29 Å and none at 5.28 Å", "energy_meV_per_magnetic_atom": -0.8}, {"order": "spins opposed in half of the Gd–Gd pairs at 3.82 Å, all at 3.96 Å, half at 4.21 Å, all at 4.29 Å and half at 5.28 Å", "energy_meV_per_magnetic_atom": -0.7}, {"order": "spins opposed in all of the Gd–Gd pairs at 3.82 Å, none at 3.96 Å, all at 4.21 Å, none at 4.29 Å and all at 5.28 Å", "energy_meV_per_magnetic_atom": -0.7}, {"order": "parallel spins", "energy_meV_per_magnetic_atom": 0}]}, "ground_state": {"method": "r²SCAN", "program": "dft", "energy_above_hull_meV_per_atom": 23}, "notes_on_the_results": {"notes": ["By their coarse meshes of k-points, the list's energies can be several meV off.", "Spins are opposed in all of the Gd–Gd pairs at 3.82 Å and in all at 3.96 Å. The spins form alternating (1 0 −2) layers, 2.1 to 2.4 Å apart. The pairs that O bridges at over 140° are Gd–O–Gd at 5.28 Å (155°), all parallel.", "This is the lowest state found from 13 collinear starts. The list's distances and energies, per Gd, are from rougher runs with fewer k-points, on the structure relaxed from parallel spins. With the full k-points, and relaxed only where that promised a gain, this state lies 1.2 meV per Gd below parallel spins. Relaxing this order promised next to no gain, so its structure is the one to which the parallel start relaxed. The list leaves out further states, from −0.7 up."]}}